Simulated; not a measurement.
{"series": "Ideal strengths of B2 NiAl", "what_changes": "the load", "about": "These values are gathered from the members' own records, and the series may have further members that aren't given here. A pair of members is compared in the methods that have both. The methods disagree on it if two put it in opposite orders, each by more than any stated margin, and it's otherwise too close to tell if one is within that margin. Signs are counted likewise. A percentage is null where the mean size is within the margin. Agreement between methods doesn't show that they're right.", "quantities": [{"quantity": "the peak stress, in GPa", "methods_and_checks": [{"for": ["tension along [1 0 0]", "tension along [1 1 0]", "tension along [1 1 1]", "tension along [2 1 0]", "tension along [2 1 1]", "tension along [2 2 1]"], "about": "The ideal strength is the first peak of the true stress against the engineering strain, along a path that keeps the cell's periodicity and the symmetry that the load leaves. It is an upper bound for a crystal with no defects, and real ones usually fail far below it. Each functional followed its own path in VASP 6.6.1 (a patched build). On the cases calculated so far, the main method missed its check against published measurements, most of them taken from abstracts or at second hand: the limit in tension should be at least the strength of the best whiskers, nanowires and sheets, and was 2.4 times that at the median of 31 axes. But it was over 10% below in 5, mostly fcc metals along [1 1 0], whose measurements are themselves doubtful. Over all, the order was right in 84% of the pairs whose measurements differ by over 30%."}, {"for": ["compression along [1 0 0]", "compression along [1 1 0]", "compression along [1 1 1]", "uniaxial strain normal to (1 0 0)", "uniaxial strain normal to (1 1 0)", "uniaxial strain normal to (1 1 1)", "biaxial tension in (1 0 0)", "biaxial tension in (1 1 0)", "biaxial tension in (1 1 1)", "hydrostatic tension"], "about": "The ideal strength is the first peak of the true stress against the engineering strain, along a path that keeps the cell's periodicity and the symmetry that the load leaves. It is an upper bound for a crystal with no defects, and real ones usually fail far below it. Each functional followed its own path in VASP 6.6.1 (a patched build). Values of this sort haven't been checked against measurements."}, {"for": ["shear on (0 0 1) along [1 0 0]", "shear on (1 1 0) along [0 0 1]", "shear on (1 1 0) along [1 -1 0]", "shear on (1 1 0) along [1 -1 1]", "shear on (1 1 2) along [-1 -1 1]", "shear on (1 1 2) along [1 1 -1]", "shear on (1 2 3) along [-1 -1 1]", "shear on (1 2 3) along [1 1 -1]"], "about": "The ideal strength is the first peak of the true stress against the engineering strain, along a path that keeps the cell's periodicity and the symmetry that the load leaves. It is an upper bound for a crystal with no defects, and real ones usually fail far below it. Each functional followed its own path in VASP 6.6.1 (a patched build). On the cases calculated so far, the main method missed its check against published measurements, most of them taken from abstracts or at second hand: a crystal's lowest limit in shear differed from the stress at an indenter's first pop-in by 38% (1.9 GPa) at the median of 22 crystals, and was the higher in 12, and the order was right in 83% of the pairs whose measurements differ by over 30%."}], "members": [{"member": "tension along [1 0 0]", "note": "In r²SCAN the path becomes unstable at about 38.0% strain and 30.6 GPa, which is 69% of its highest stress, by a long elastic wave that runs along about (1, 0, 0) in x, y and z and moves the atoms along (0, 1, 0). Beyond that the crystal would leave this path. It may fail there, or turn into a less symmetric form that carries more, which wasn't followed.", "r2SCAN": 44.6, "PBEsol": 42.5, "RPBE": 36.0}, {"member": "tension along [1 1 0]", "note": "In r²SCAN the path becomes unstable at about 8.3% strain and 16.9 GPa, which is 60% of its highest stress, by a soft phonon at q = (0.5, 0.5, 0). Beyond that the crystal would leave this path. It may fail there, or turn into a less symmetric form that carries more, which wasn't followed.", "r2SCAN": 28.3, "PBEsol": 26.0, "RPBE": 21.8}, {"member": "tension along [1 1 1]", "note": "In r²SCAN the path becomes unstable at about 12.7% strain and 22.9 GPa, which is 88% of its highest stress, by a soft phonon at q = (0.25, 0.25, -0.25). Beyond that the crystal would leave this path. It may fail there, or turn into a less symmetric form that carries more, which wasn't followed.", "r2SCAN": 25.9, "PBEsol": 23.4, "RPBE": 20.1}, {"member": "tension along [2 1 0]", "note": "In r²SCAN the path becomes unstable at about 28.3% strain and 22.2 GPa, which is 85% of its highest stress, by a soft phonon at q = (0.5, 0, 0.5). Beyond that the crystal would leave this path. It may fail there, or turn into a less symmetric form that carries more, which wasn't followed.", "r2SCAN": 26.2, "PBEsol": 24.5, "RPBE": 20.6}, {"member": "tension along [2 1 1]", "r2SCAN": 16.8, "PBEsol": 16.3, "RPBE": 14.1}, {"member": "tension along [2 2 1]", "note": "In r²SCAN the path becomes unstable at about 9.9% strain and 19.6 GPa, which is 78% of its highest stress, by a soft phonon at q = (0.5, 0.5, 0). Beyond that the crystal would leave this path. It may fail there, or turn into a less symmetric form that carries more, which wasn't followed.", "r2SCAN": 25.2, "PBEsol": 23.0, "RPBE": 19.6}, {"member": "compression along [1 0 0]", "note": "In r²SCAN the path becomes unstable at about 9.7% strain and 19.9 GPa, which is 9% of its highest stress, by a soft phonon at q = (0, 0.5, 0.5). Beyond that the crystal would leave this path. It may fail there, or turn into a less symmetric form that carries more, which wasn't followed. In r²SCAN there is no peak. The stress hadn't clearly fallen at a strain of 30.0%, where the path was ended. Its highest was 224.1 GPa. In PBEsol there is no peak. The stress hadn't clearly fallen at a strain of 30.0%, where the path was ended. Its highest was 214.7 GPa. In RPBE there is no peak. The stress hadn't clearly fallen at a strain of 30.0%, where the path was ended. Its highest was 189.1 GPa."}, {"member": "compression along [1 1 0]", "r2SCAN": 17.0, "PBEsol": 16.4, "RPBE": 14.3}, {"member": "compression along [1 1 1]", "note": "In r²SCAN the path becomes unstable at about 11.6% strain and 64.7 GPa, which is 17% of its highest stress, by a soft phonon at q = (0.25, 0.25, 0.25). Beyond that the crystal would leave this path. It may fail there, or turn into a less symmetric form that carries more, which wasn't followed. In r²SCAN there is no peak. The stress hadn't clearly fallen at a strain of 30.0%, where the path was ended. Its highest was 382.5 GPa. In PBEsol there is no peak. The stress hadn't clearly fallen at a strain of 30.0%, where the path was ended. Its highest was 380.6 GPa. In RPBE there is no peak. The stress hadn't clearly fallen at a strain of 30.0%, where the path was ended. Its highest was 341.5 GPa."}, {"member": "shear on (0 0 1) along [1 0 0]", "note": "In r²SCAN the path becomes unstable at about 18.1% strain and 20.1 GPa, which is 93% of its highest stress, by a soft phonon at q = (0, 0.5, 0.5). Beyond that the crystal would leave this path. It may fail there, or turn into a less symmetric form that carries more, which wasn't followed.", "r2SCAN": 21.6, "PBEsol": 20.2, "RPBE": 17.2}, {"member": "shear on (1 1 0) along [0 0 1]", "note": "In r²SCAN the path becomes unstable at about 18.9% strain and 17.9 GPa, which is 96% of its highest stress, by a soft phonon at q = (0.5, 0.5, 0). Beyond that the crystal would leave this path. It may fail there, or turn into a less symmetric form that carries more, which wasn't followed.", "r2SCAN": 18.7, "PBEsol": 17.0, "RPBE": 14.7}, {"member": "shear on (1 1 0) along [1 -1 0]", "note": "In r²SCAN the path becomes unstable at about 45.6% strain and 18.7 GPa, which is 86% of its highest stress, by a long elastic wave that runs along about (-0.3, 0, 1) in x, y and z and moves the atoms along (0, -1, 0). Beyond that the crystal would leave this path. It may fail there, or turn into a less symmetric form that carries more, which wasn't followed.", "r2SCAN": 21.9, "PBEsol": 20.5, "RPBE": 17.5}, {"member": "shear on (1 1 0) along [1 -1 1]", "r2SCAN": 9.47, "PBEsol": 9.25, "RPBE": 8.1}, {"member": "shear on (1 1 2) along [-1 -1 1]", "r2SCAN": 8.38, "PBEsol": 8.33, "RPBE": 7.34}, {"member": "shear on (1 1 2) along [1 1 -1]", "note": "In r²SCAN the path becomes unstable at about 13.8% strain and 10.0 GPa, which is 55% of its highest stress, by a soft phonon at q = (0.5, 0.5, 0). Beyond that the crystal would leave this path. It may fail there, or turn into a less symmetric form that carries more, which wasn't followed.", "r2SCAN": 18.2, "PBEsol": 16.5, "RPBE": 14.3}, {"member": "shear on (1 2 3) along [-1 -1 1]", "r2SCAN": 8.51, "PBEsol": 8.43, "RPBE": 7.42}, {"member": "shear on (1 2 3) along [1 1 -1]", "r2SCAN": 12.2, "PBEsol": 11.6, "RPBE": 10.1}, {"member": "uniaxial strain normal to (1 0 0)", "note": "In r²SCAN the path becomes unstable at about 19.5% strain and 24.5 GPa, which is 69% of its highest stress, by a soft phonon at q = (0.5, 0.5, 0.5). Beyond that the crystal would leave this path. It may fail there, or turn into a less symmetric form that carries more, which wasn't followed. At the highest stress, r²SCAN has a state with moments of up to 0.3 μB that is 1.6 meV an atom lower. On the same structure its stress is about 35.6 GPa, against 35.5 without spin.", "r2SCAN": 35.5, "PBEsol": 34.4, "RPBE": 28.9}, {"member": "uniaxial strain normal to (1 1 0)", "note": "In r²SCAN the path becomes unstable at about 11.5% strain and 24.8 GPa, which is 81% of its highest stress, by a soft phonon at q = (0.5, 0.5, 0). Beyond that the crystal would leave this path. It may fail there, or turn into a less symmetric form that carries more, which wasn't followed.", "r2SCAN": 30.5, "PBEsol": 28.9, "RPBE": 24.3}, {"member": "uniaxial strain normal to (1 1 1)", "note": "In r²SCAN the path becomes unstable at about 12.1% strain and 25.1 GPa, which is 84% of its highest stress, by a soft phonon at q = (0.25, 0.25, -0.25). Beyond that the crystal would leave this path. It may fail there, or turn into a less symmetric form that carries more, which wasn't followed.", "r2SCAN": 29.8, "PBEsol": 27.7, "RPBE": 23.6}, {"member": "biaxial tension in (1 0 0)", "note": "In r²SCAN the path becomes unstable at about 7.6% strain and 14.9 GPa, which is 48% of its highest stress, by a soft phonon at q = (0, 0.5, 0.5). Beyond that the crystal would leave this path. It may fail there, or turn into a less symmetric form that carries more, which wasn't followed.", "r2SCAN": 30.8, "PBEsol": 29.7, "RPBE": 25.1}, {"member": "biaxial tension in (1 1 0)", "r2SCAN": 20.6, "PBEsol": 19.3, "RPBE": 16.7}, {"member": "biaxial tension in (1 1 1)", "note": "In r²SCAN the path becomes unstable at about 8.1% strain and 22.9 GPa, which is 74% of its highest stress, by a soft phonon at q = (0.25, 0.25, 0.25). Beyond that the crystal would leave this path. It may fail there, or turn into a less symmetric form that carries more, which wasn't followed.", "r2SCAN": 31.1, "PBEsol": 29.8, "RPBE": 25.2}, {"member": "hydrostatic tension", "note": "In r²SCAN the path becomes unstable at about 9.6% strain and 26.7 GPa, which is 91% of its highest stress, by a soft phonon at q = (0.25, 0.25, 0.25). Beyond that the crystal would leave this path. It may fail there, or turn into a less symmetric form that carries more, which wasn't followed.", "r2SCAN": 29.4, "PBEsol": 28.4, "RPBE": 24.3}], "agreement": {"margin": 0.2, "all methods": {"on_each_member's_sign": {"agree": 22, "disagree": 0}, "on_each_pair's_order": {"agree": 224, "disagree": 1, "too_close_to_tell": 6}}, "PBEsol against r2SCAN": {"on_each_member's_sign": {"agree": 22, "disagree": 0}, "on_each_pair's_order": {"agree": 225, "disagree": 1, "too_close_to_tell": 5}, "mean_difference": -1.3, "mean_absolute_difference_as_percent_of_the_mean_size": 5.6, "mean_absolute_difference_in_changes_between_members_as_percent_of_their_mean_size": 8.0}, "RPBE against r2SCAN": {"on_each_member's_sign": {"agree": 22, "disagree": 0}, "on_each_pair's_order": {"agree": 224, "disagree": 1, "too_close_to_tell": 6}, "mean_difference": -4.52, "mean_absolute_difference_as_percent_of_the_mean_size": 19.5, "mean_absolute_difference_in_changes_between_members_as_percent_of_their_mean_size": 21.8}}}, {"quantity": "the strain at the peak, in per cent", "methods_and_checks": [{"for": ["tension along [1 0 0]", "tension along [1 1 0]", "tension along [1 1 1]", "tension along [2 1 0]", "tension along [2 1 1]", "tension along [2 2 1]"], "about": "The ideal strength is the first peak of the true stress against the engineering strain, along a path that keeps the cell's periodicity and the symmetry that the load leaves. It is an upper bound for a crystal with no defects, and real ones usually fail far below it. Each functional followed its own path in VASP 6.6.1 (a patched build). On the cases calculated so far, the main method missed its check against published measurements, most of them taken from abstracts or at second hand: the limit in tension should be at least the strength of the best whiskers, nanowires and sheets, and was 2.4 times that at the median of 31 axes. But it was over 10% below in 5, mostly fcc metals along [1 1 0], whose measurements are themselves doubtful. Over all, the order was right in 84% of the pairs whose measurements differ by over 30%."}, {"for": ["compression along [1 0 0]", "compression along [1 1 0]", "compression along [1 1 1]", "uniaxial strain normal to (1 0 0)", "uniaxial strain normal to (1 1 0)", "uniaxial strain normal to (1 1 1)", "biaxial tension in (1 0 0)", "biaxial tension in (1 1 0)", "biaxial tension in (1 1 1)", "hydrostatic tension"], "about": "The ideal strength is the first peak of the true stress against the engineering strain, along a path that keeps the cell's periodicity and the symmetry that the load leaves. It is an upper bound for a crystal with no defects, and real ones usually fail far below it. Each functional followed its own path in VASP 6.6.1 (a patched build). Values of this sort haven't been checked against measurements."}, {"for": ["shear on (0 0 1) along [1 0 0]", "shear on (1 1 0) along [0 0 1]", "shear on (1 1 0) along [1 -1 0]", "shear on (1 1 0) along [1 -1 1]", "shear on (1 1 2) along [-1 -1 1]", "shear on (1 1 2) along [1 1 -1]", "shear on (1 2 3) along [-1 -1 1]", "shear on (1 2 3) along [1 1 -1]"], "about": "The ideal strength is the first peak of the true stress against the engineering strain, along a path that keeps the cell's periodicity and the symmetry that the load leaves. It is an upper bound for a crystal with no defects, and real ones usually fail far below it. Each functional followed its own path in VASP 6.6.1 (a patched build). On the cases calculated so far, the main method missed its check against published measurements, most of them taken from abstracts or at second hand: a crystal's lowest limit in shear differed from the stress at an indenter's first pop-in by 38% (1.9 GPa) at the median of 22 crystals, and was the higher in 12, and the order was right in 83% of the pairs whose measurements differ by over 30%."}], "members": [{"member": "tension along [1 0 0]", "note": "In r²SCAN the path becomes unstable at about 38.0% strain and 30.6 GPa, which is 69% of its highest stress, by a long elastic wave that runs along about (1, 0, 0) in x, y and z and moves the atoms along (0, 1, 0). Beyond that the crystal would leave this path. It may fail there, or turn into a less symmetric form that carries more, which wasn't followed.", "r2SCAN": 60.0, "PBEsol": 57.5, "RPBE": 57.5}, {"member": "tension along [1 1 0]", "note": "In r²SCAN the path becomes unstable at about 8.3% strain and 16.9 GPa, which is 60% of its highest stress, by a soft phonon at q = (0.5, 0.5, 0). Beyond that the crystal would leave this path. It may fail there, or turn into a less symmetric form that carries more, which wasn't followed.", "r2SCAN": 22.5, "PBEsol": 20.0, "RPBE": 20.0}, {"member": "tension along [1 1 1]", "note": "In r²SCAN the path becomes unstable at about 12.7% strain and 22.9 GPa, which is 88% of its highest stress, by a soft phonon at q = (0.25, 0.25, -0.25). Beyond that the crystal would leave this path. It may fail there, or turn into a less symmetric form that carries more, which wasn't followed.", "r2SCAN": 25.0, "PBEsol": 25.0, "RPBE": 25.0}, {"member": "tension along [2 1 0]", "note": "In r²SCAN the path becomes unstable at about 28.3% strain and 22.2 GPa, which is 85% of its highest stress, by a soft phonon at q = (0.5, 0, 0.5). Beyond that the crystal would leave this path. It may fail there, or turn into a less symmetric form that carries more, which wasn't followed.", "r2SCAN": 40.0, "PBEsol": 40.0, "RPBE": 37.5}, {"member": "tension along [2 1 1]", "r2SCAN": 21.9, "PBEsol": 20.0, "RPBE": 20.0}, {"member": "tension along [2 2 1]", "note": "In r²SCAN the path becomes unstable at about 9.9% strain and 19.6 GPa, which is 78% of its highest stress, by a soft phonon at q = (0.5, 0.5, 0). Beyond that the crystal would leave this path. It may fail there, or turn into a less symmetric form that carries more, which wasn't followed.", "r2SCAN": 20.0, "PBEsol": 20.0, "RPBE": 20.0}, {"member": "compression along [1 0 0]", "note": "In r²SCAN the path becomes unstable at about 9.7% strain and 19.9 GPa, which is 9% of its highest stress, by a soft phonon at q = (0, 0.5, 0.5). Beyond that the crystal would leave this path. It may fail there, or turn into a less symmetric form that carries more, which wasn't followed. In r²SCAN there is no peak. The stress hadn't clearly fallen at a strain of 30.0%, where the path was ended. Its highest was 224.1 GPa. In PBEsol there is no peak. The stress hadn't clearly fallen at a strain of 30.0%, where the path was ended. Its highest was 214.7 GPa. In RPBE there is no peak. The stress hadn't clearly fallen at a strain of 30.0%, where the path was ended. Its highest was 189.1 GPa."}, {"member": "compression along [1 1 0]", "r2SCAN": 12.0, "PBEsol": 12.8, "RPBE": 13.0}, {"member": "compression along [1 1 1]", "note": "In r²SCAN the path becomes unstable at about 11.6% strain and 64.7 GPa, which is 17% of its highest stress, by a soft phonon at q = (0.25, 0.25, 0.25). Beyond that the crystal would leave this path. It may fail there, or turn into a less symmetric form that carries more, which wasn't followed. In r²SCAN there is no peak. The stress hadn't clearly fallen at a strain of 30.0%, where the path was ended. Its highest was 382.5 GPa. In PBEsol there is no peak. The stress hadn't clearly fallen at a strain of 30.0%, where the path was ended. Its highest was 380.6 GPa. In RPBE there is no peak. The stress hadn't clearly fallen at a strain of 30.0%, where the path was ended. Its highest was 341.5 GPa."}, {"member": "shear on (0 0 1) along [1 0 0]", "note": "In r²SCAN the path becomes unstable at about 18.1% strain and 20.1 GPa, which is 93% of its highest stress, by a soft phonon at q = (0, 0.5, 0.5). Beyond that the crystal would leave this path. It may fail there, or turn into a less symmetric form that carries more, which wasn't followed.", "r2SCAN": 22.3, "PBEsol": 22.6, "RPBE": 22.3}, {"member": "shear on (1 1 0) along [0 0 1]", "note": "In r²SCAN the path becomes unstable at about 18.9% strain and 17.9 GPa, which is 96% of its highest stress, by a soft phonon at q = (0.5, 0.5, 0). Beyond that the crystal would leave this path. It may fail there, or turn into a less symmetric form that carries more, which wasn't followed.", "r2SCAN": 24.5, "PBEsol": 24.5, "RPBE": 24.5}, {"member": "shear on (1 1 0) along [1 -1 0]", "note": "In r²SCAN the path becomes unstable at about 45.6% strain and 18.7 GPa, which is 86% of its highest stress, by a long elastic wave that runs along about (-0.3, 0, 1) in x, y and z and moves the atoms along (0, -1, 0). Beyond that the crystal would leave this path. It may fail there, or turn into a less symmetric form that carries more, which wasn't followed.", "r2SCAN": 56.0, "PBEsol": 54.2, "RPBE": 52.5}, {"member": "shear on (1 1 0) along [1 -1 1]", "r2SCAN": 33.9, "PBEsol": 33.9, "RPBE": 35.0}, {"member": "shear on (1 1 2) along [-1 -1 1]", "r2SCAN": 38.5, "PBEsol": 38.5, "RPBE": 38.5}, {"member": "shear on (1 1 2) along [1 1 -1]", "note": "In r²SCAN the path becomes unstable at about 13.8% strain and 10.0 GPa, which is 55% of its highest stress, by a soft phonon at q = (0.5, 0.5, 0). Beyond that the crystal would leave this path. It may fail there, or turn into a less symmetric form that carries more, which wasn't followed.", "r2SCAN": 31.5, "PBEsol": 28.0, "RPBE": 28.0}, {"member": "shear on (1 2 3) along [-1 -1 1]", "r2SCAN": 36.8, "PBEsol": 38.5, "RPBE": 38.5}, {"member": "shear on (1 2 3) along [1 1 -1]", "r2SCAN": 27.0, "PBEsol": 28.0, "RPBE": 28.0}, {"member": "uniaxial strain normal to (1 0 0)", "note": "In r²SCAN the path becomes unstable at about 19.5% strain and 24.5 GPa, which is 69% of its highest stress, by a soft phonon at q = (0.5, 0.5, 0.5). Beyond that the crystal would leave this path. It may fail there, or turn into a less symmetric form that carries more, which wasn't followed. At the highest stress, r²SCAN has a state with moments of up to 0.3 μB that is 1.6 meV an atom lower. On the same structure its stress is about 35.6 GPa, against 35.5 without spin.", "r2SCAN": 57.0, "PBEsol": 57.0, "RPBE": 54.0}, {"member": "uniaxial strain normal to (1 1 0)", "note": "In r²SCAN the path becomes unstable at about 11.5% strain and 24.8 GPa, which is 81% of its highest stress, by a soft phonon at q = (0.5, 0.5, 0). Beyond that the crystal would leave this path. It may fail there, or turn into a less symmetric form that carries more, which wasn't followed.", "r2SCAN": 21.0, "PBEsol": 21.0, "RPBE": 21.0}, {"member": "uniaxial strain normal to (1 1 1)", "note": "In r²SCAN the path becomes unstable at about 12.1% strain and 25.1 GPa, which is 84% of its highest stress, by a soft phonon at q = (0.25, 0.25, -0.25). Beyond that the crystal would leave this path. It may fail there, or turn into a less symmetric form that carries more, which wasn't followed.", "r2SCAN": 27.0, "PBEsol": 27.0, "RPBE": 27.0}, {"member": "biaxial tension in (1 0 0)", "note": "In r²SCAN the path becomes unstable at about 7.6% strain and 14.9 GPa, which is 48% of its highest stress, by a soft phonon at q = (0, 0.5, 0.5). Beyond that the crystal would leave this path. It may fail there, or turn into a less symmetric form that carries more, which wasn't followed.", "r2SCAN": 24.0, "PBEsol": 24.0, "RPBE": 24.0}, {"member": "biaxial tension in (1 1 0)", "r2SCAN": 12.0, "PBEsol": 12.0, "RPBE": 12.0}, {"member": "biaxial tension in (1 1 1)", "note": "In r²SCAN the path becomes unstable at about 8.1% strain and 22.9 GPa, which is 74% of its highest stress, by a soft phonon at q = (0.25, 0.25, 0.25). Beyond that the crystal would leave this path. It may fail there, or turn into a less symmetric form that carries more, which wasn't followed.", "r2SCAN": 18.0, "PBEsol": 18.0, "RPBE": 18.0}, {"member": "hydrostatic tension", "note": "In r²SCAN the path becomes unstable at about 9.6% strain and 26.7 GPa, which is 91% of its highest stress, by a soft phonon at q = (0.25, 0.25, 0.25). Beyond that the crystal would leave this path. It may fail there, or turn into a less symmetric form that carries more, which wasn't followed.", "r2SCAN": 16.0, "PBEsol": 16.0, "RPBE": 14.0}], "agreement": {"margin": 2.0, "all methods": {"on_each_member's_sign": {"agree": 22, "disagree": 0}, "on_each_pair's_order": {"agree": 198, "disagree": 0, "too_close_to_tell": 33}}, "PBEsol against r2SCAN": {"on_each_member's_sign": {"agree": 22, "disagree": 0}, "on_each_pair's_order": {"agree": 200, "disagree": 0, "too_close_to_tell": 31}, "mean_difference": -0.382, "mean_absolute_difference_as_percent_of_the_mean_size": 2.5, "mean_absolute_difference_in_changes_between_members_as_percent_of_their_mean_size": 8.3}, "RPBE against r2SCAN": {"on_each_member's_sign": {"agree": 22, "disagree": 0}, "on_each_pair's_order": {"agree": 200, "disagree": 0, "too_close_to_tell": 31}, "mean_difference": -0.755, "mean_absolute_difference_as_percent_of_the_mean_size": 4.1, "mean_absolute_difference_in_changes_between_members_as_percent_of_their_mean_size": 11.7}}}]}